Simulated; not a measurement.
{"series": "Adsorption of compounds of Ru on chlorinated monoclinic HfO₂(-111), with 2.3 terminal Cl and 6.9 bridging Cl per nm²", "what_changes": "the ligands", "about": "These values are gathered from the members' own records, and the series may have further members that aren't given here. A pair of members is compared in the methods that have both. The methods disagree on it if two put it in opposite orders, each by more than any stated margin, and it's otherwise too close to tell if one is within that margin. Signs are counted likewise. A percentage is null where the mean size is within the margin. Agreement between methods doesn't show that they're right.", "quantities": [{"quantity": "adsorption energy, in eV", "methods_and_checks": ["Plane-wave PAW DFT, with one adsorbate in a periodic slab's cell. A learned potential proposed the poses, r²SCAN+rVV10 relaxed the best, and the other functionals took its lowest structure, which they relaxed again on metals and left as it was elsewhere, so another form may be lower in them. Each value is for the lowest structure found in which the adsorbate stays whole, counted from the clean slab and the free adsorbate, and is negative for binding. A member that reacted in every start, or in effect in its lowest structure, is missing. Reactions weren't searched for and no barrier was calculated, so a member with no remark on a lower product may be only metastable too. Members can also differ in their cell, as each one's coverage shows, and unlike surfaces in their slab's thickness and in how fully they're ended."], "members": [{"member": "RuO4", "note": "0.8 per nm²; no bond to the surface; its class is unchecked against measurements", "r²SCAN+rVV10": -0.38, "rev-vdW-DF2": -0.28, "RPBE-D3": -0.36, "HSE06-D3": -0.47, "ωB97M-V": -0.39}, {"member": "RuCp2", "note": "0.8 per nm²; no bond to the surface; its class is unchecked against measurements", "r²SCAN+rVV10": -0.5, "rev-vdW-DF2": -0.43, "RPBE-D3": -0.44, "HSE06-D3": -0.59, "ωB97M-V": -0.57}, {"member": "Ru(EtCp)2", "note": "0.8 per nm²; no bond to the surface; its class is unchecked against measurements", "r²SCAN+rVV10": -0.68, "rev-vdW-DF2": -0.61, "RPBE-D3": -0.67, "HSE06-D3": -0.87, "ωB97M-V": -0.8}], "agreement": {"margin": 0.05, "all methods": {"on_each_member's_sign": {"agree": 3, "disagree": 0}, "on_each_pair's_order": {"agree": 3, "disagree": 0}}, "rev-vdW-DF2 against r²SCAN+rVV10": {"on_each_member's_sign": {"agree": 3, "disagree": 0}, "on_each_pair's_order": {"agree": 3, "disagree": 0}, "mean_difference": 0.08, "mean_absolute_difference_as_percent_of_the_mean_size": 15.4, "mean_absolute_difference_in_changes_between_members_as_percent_of_their_mean_size": 10.0}, "RPBE-D3 against r²SCAN+rVV10": {"on_each_member's_sign": {"agree": 3, "disagree": 0}, "on_each_pair's_order": {"agree": 3, "disagree": 0}, "mean_difference": 0.03, "mean_absolute_difference_as_percent_of_the_mean_size": 5.8, "mean_absolute_difference_in_changes_between_members_as_percent_of_their_mean_size": 16.7}, "HSE06-D3 against r²SCAN+rVV10": {"on_each_member's_sign": {"agree": 3, "disagree": 0}, "on_each_pair's_order": {"agree": 3, "disagree": 0}, "mean_difference": -0.123, "mean_absolute_difference_as_percent_of_the_mean_size": 23.7, "mean_absolute_difference_in_changes_between_members_as_percent_of_their_mean_size": 33.3}, "ωB97M-V against r²SCAN+rVV10": {"on_each_member's_sign": {"agree": 3, "disagree": 0}, "on_each_pair's_order": {"agree": 3, "disagree": 0}, "mean_difference": -0.0667, "mean_absolute_difference_as_percent_of_the_mean_size": 12.8, "mean_absolute_difference_in_changes_between_members_as_percent_of_their_mean_size": 36.7}}}]}